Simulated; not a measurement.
{"formula": "GaAlBi2", "space_group": "R3m", "property": "Bader charges", "method": {"name": "r²SCAN+rVV10, with Bader's analysis of the density", "program": "our DFT code", "known_error": "In our tests on over 100 crystals, our DFT code's and VASP's mean charges of an element differed by 0.01 e in the median, and by about 0.3 e at most, in perchlorates, where our DFT code's match a calculation with all the electrons."}, "notes": ["Sites are numbered by element in the order of the structure's list, and are given only where an element's atoms differ by 0.05 e or more.", "A Bader charge is not an oxidation state: in a salt it's usually smaller, and in an alloy it also counts how the atoms share the space.", "Our own script averages the atoms' charges, and gives any maximum of the density on a bond between two like atoms of a non-metal or metalloid to those atoms.", "Electrons between the atoms, as in an electride, count as an atom's unless the density has a maximum there.", "The values leave out spin–orbit coupling."], "caution": "The crystal's structure or ground state is in some doubt; see the notes after the results.", "structure": {"cell": {"a": 4.477, "c": 21.928}, "sites": [["Ga", "3a", 0, 0, 0], ["Al", "3a", 0, 0, 0.4996], ["Bi", "3a", 0, 0, 0.1247], ["Bi", "3a", 0, 0, 0.6251]], "relaxed_in": "r²SCAN+rVV10", "starting_structure": "a guess, made by putting other elements into another crystal's structure, and relaxing or resizing it with learned potentials"}, "values": {"mean_charges_e": {"Ga": 0.3, "Al": 1.55, "Bi": -0.92}, "charges_of_unlike_sites_e": {"Bi1": -1.25, "Bi2": -0.59}, "mean_basin_volumes_Å3": {"Ga": 23.0, "Al": 13.2, "Bi": 45.3}}, "ground_state": {"method": "r²SCAN+rVV10", "program": "our DFT code", "energy_above_hull_meV_per_atom": 18, "magnetic_order": "none"}, "notes_on_the_results": {"notes": ["The remaining notes are on the crystal's structure and ground state.", "The ground state's bands, in r²SCAN+rVV10, touch or overlap only slightly, and that functional can close a real gap.", "Spin–orbit coupling takes the ground state's density of states at the Fermi level from 0.01 to 0.03 per eV per atom."]}, "run_times": {"this_property": ["Our DFT code, r²SCAN+rVV10 single point with Bader charges (4 atoms, 1,728 k-points): 23 s on 4 vCPUs (AMD EPYC)."]}}